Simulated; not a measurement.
{"material": "amorphous Si₇₄Al₁₈La₈ oxide", "family": "silicate, aluminate and oxynitride glasses", "design": {"Al": 18, "Mg": 0, "Sr": 0, "La": 8, "Y": 0, "Sc": 0, "Ta": 0, "Ti": 0, "nitrogen": 0}, "nominal_atomic_percent": {"Si": 25.78, "Al": 6.27, "La": 2.79, "O": 65.16}, "method": "One small cell of this glass, which a learned potential quenched from the melt. r²SCAN in the DFT code relaxed the atoms without spin, in a cell whose volume the potential had set, and HSE06 was run on the result. A gap lies between a cell's highest filled and lowest empty levels at Γ, so tail and defect states count. The formation energy is from the elements' crystals and O₂ and N₂ molecules, with no correction. The quench is many orders of magnitude faster than any real melt's, and the glass has no hydrogen or pores, so a deposited film may be denser or lighter. This composition may crystallise or unmix when it is really melted.", "check_against_measurements": "None of these values has been checked against measurements.", "atoms_in_the_cell": {"Al": 5, "La": 1, "O": 51, "Si": 21}, "shows_crystalline_order": false, "formation_energy_ev_per_atom": -2.958, "r2scan_gap_ev": 5.317, "hse06_gap_ev": 6.433, "relaxation": {"converged": true, "steps": 6, "energy_change_ev": -0.088, "largest_force_left_ev_per_angstrom": 0.05}, "structure_from_the_learned_potential": {"cubic_cell_side_angstrom": 10.475, "positions_angstrom": {"Al": [[7.646, 3.039, 1.846], [10.169, 9.648, 2.873], [10.365, 7.375, 10.084], [0.933, 4.956, 9.751], [6.794, 0.088, 5.879]], "La": [[0.06, 6.289, 6.443]], "O": [[0.197, 9.71, 4.554], [10.373, 3.042, 3.29], [4.801, 5.851, 9.95], [0.256, 0.641, 2.089], [8.289, 9.426, 8.778], [6.083, 0.068, 4.154], [4.01, 10.195, 0.18], [6.104, 9.568, 1.737], [7.938, 2.859, 9.011], [2.083, 7.189, 6.439], [0.491, 6.304, 8.748], [8.074, 4.133, 3.095], [3.835, 0.121, 5.575], [8.48, 0.34, 5.719], [4.717, 6.127, 3.591], [9.632, 4.54, 5.378], [0.258, 8.139, 2.132], [6.605, 3.592, 0.601], [2.669, 4.342, 9.945], [10.391, 9.84, 7.229], [6.96, 6.507, 5.164], [3.6, 2.615, 6.356], [3.35, 5.274, 7.748], [3.718, 2.183, 0.259], [8.413, 9.64, 2.94], [9.866, 1.035, 9.266], [5.218, 3.621, 8.798], [6.164, 8.095, 9.579], [5.847, 1.236, 6.728], [0.642, 6.057, 0.71], [2.955, 4.324, 4.372], [3.717, 0.86, 8.308], [9.281, 2.586, 0.896], [0.267, 9.016, 9.702], [8.965, 8.165, 5.737], [6.48, 8.926, 6.308], [3.591, 4.331, 1.889], [0.003, 3.611, 9.288], [3.849, 10.01, 2.865], [4.214, 7.896, 0.898], [4.318, 2.07, 3.898], [7.739, 7.041, 7.689], [5.395, 4.264, 5.252], [2.193, 6.393, 2.828], [3.76, 7.748, 8.548], [10.177, 5.736, 3.194], [5.924, 1.341, 9.725], [8.639, 7.199, 10.151], [1.375, 2.934, 1.202], [4.685, 6.741, 6.184], [7.195, 1.471, 2.327]], "Si": [[5.45, 5.893, 5.036], [9.85, 9.963, 8.77], [4.249, 1.177, 6.808], [9.654, 9.732, 5.771], [6.437, 2.89, 9.653], [4.708, 7.465, 9.865], [4.347, 1.012, 9.798], [0.116, 2.202, 1.946], [0.685, 6.614, 2.288], [7.44, 7.675, 6.2], [4.088, 3.309, 4.979], [4.094, 4.738, 9.053], [3.432, 6.843, 7.201], [7.683, 7.932, 9.103], [9.388, 2.515, 9.645], [4.423, 0.445, 4.09], [4.519, 9.396, 1.475], [2.867, 3.369, 0.847], [3.362, 5.344, 3.144], [9.492, 4.352, 3.799], [7.062, 10.424, 2.721]]}}, "structure_relaxed_by_dft": {"cubic_cell_side_angstrom": 10.475, "positions_angstrom": {"Al": [[7.631, 3.06, 1.871], [10.175, 9.637, 2.886], [10.373, 7.382, 10.056], [0.928, 4.963, 9.737], [6.807, 0.098, 5.885]], "La": [[0.044, 6.325, 6.411]], "O": [[0.202, 9.683, 4.561], [10.347, 3.022, 3.301], [4.801, 5.865, 9.963], [0.238, 0.632, 2.078], [8.295, 9.414, 8.752], [6.084, 0.065, 4.144], [4.018, 10.193, 0.156], [6.117, 9.595, 1.716], [7.926, 2.863, 9.036], [2.107, 7.169, 6.399], [0.514, 6.308, 8.732], [8.062, 4.163, 3.11], [3.827, 0.114, 5.569], [8.484, 0.345, 5.703], [4.724, 6.112, 3.597], [9.641, 4.545, 5.388], [0.272, 8.133, 2.13], [6.564, 3.584, 0.631], [2.668, 4.325, 9.949], [10.393, 9.832, 7.224], [6.968, 6.502, 5.159], [3.584, 2.605, 6.351], [3.348, 5.284, 7.763], [3.724, 2.181, 0.268], [8.421, 9.63, 2.949], [9.852, 1.035, 9.259], [5.209, 3.616, 8.818], [6.165, 8.11, 9.587], [5.836, 1.241, 6.724], [0.64, 6.064, 0.697], [2.962, 4.317, 4.374], [3.702, 0.875, 8.302], [9.278, 2.606, 0.899], [0.263, 9.03, 9.71], [8.947, 8.165, 5.76], [6.464, 8.936, 6.295], [3.596, 4.324, 1.891], [10.471, 3.615, 9.279], [3.849, 10.028, 2.844], [4.22, 7.914, 0.9], [4.339, 2.061, 3.91], [7.692, 7.038, 7.69], [5.387, 4.257, 5.257], [2.201, 6.382, 2.826], [3.771, 7.745, 8.541], [10.194, 5.723, 3.202], [5.923, 1.34, 9.726], [8.651, 7.189, 10.134], [1.38, 2.922, 1.227], [4.705, 6.729, 6.196], [7.225, 1.473, 2.327]], "Si": [[5.467, 5.883, 5.046], [9.847, 9.961, 8.758], [4.238, 1.174, 6.797], [9.654, 9.73, 5.773], [6.429, 2.89, 9.679], [4.714, 7.48, 9.861], [4.345, 1.02, 9.785], [0.102, 2.191, 1.951], [0.687, 6.602, 2.278], [7.417, 7.682, 6.205], [4.087, 3.3, 4.984], [4.096, 4.749, 9.065], [3.43, 6.845, 7.192], [7.692, 7.929, 9.096], [9.383, 2.517, 9.652], [4.433, 0.431, 4.09], [4.54, 9.416, 1.466], [2.863, 3.359, 0.853], [3.367, 5.336, 3.154], [9.496, 4.345, 3.815], [7.085, 10.429, 2.721]]}}, "run_times": ["a learned potential's quench at 7 K/ps in LAMMPS, 4 melts to a run, 4 runs (399 atoms): 3,759 to 4,385 s each on 4 vCPUs (AMD EPYC).", "a learned potential's quench of 6 small cells in LAMMPS (80 atoms): 222 s on 4 vCPUs (AMD EPYC).", "r²SCAN relaxation, 6 runs (78 to 80 atoms): 24 to 81 s each on 16 vCPUs (AMD EPYC, Intel Xeon).", "r²SCAN single point, 6 runs (78 to 80 atoms): 5 to 9 s each on 16 vCPUs (AMD EPYC, Intel Xeon).", "HSE06 single point, 6 runs (78 to 80 atoms): 10 to 30 s each on 16 vCPUs (AMD EPYC, Intel Xeon)."]}